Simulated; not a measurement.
{"capacitor": "A film of wurtzite Al₀.₆₇Sc₀.₃₃N (0001), 8 cation planes thick, at the polar bulk's lattice, between Rh(111) electrodes, polarised upwards, with one N moved from the film's outermost layer into the electrode at the top face", "model": "It's a periodic stack at 0 K, which starts as one domain with abrupt, coherent interfaces, though the search may move their outermost anions. One slab of the electrode joins the film's top to the next image's bottom, which shorts the capacitor. The cell's area is 82.9 Å², each plane has 9 of the film's cations, and the electrodes are strained onto it. The alloy is one ordered arrangement, with the same composition in every layer, and its rarer cations in zigzag chains of neighbours across the film, so its gap can differ from a random alloy's. Unless a change is named, the film starts stoichiometric, in whole bilayers. Polarisation is counted from the flat, layered form's, so it points to the metal-polar face.", "method": "Plane-wave PAW DFT in VASP 6.6.1 at 520 eV, with 2 irreducible k-points, Gaussian smearing of 0.15 eV and no spin. For each face the learned potential PET-MAD proposed structures, from a basin-hopping search of the registry and the outermost atoms' places, at one orientation of the electrode. Where it found several low ones, they were ranked by three DFT steps each, in a film of 6 cation planes whose middle was held as in the bulk. The whole stack's atoms and its third cell vector were then relaxed in r²SCAN+rVV10, with PET-MAD proposing the steps. Every other method is a single point on that structure. In that relaxed stack PET-MAD tried 9 anions to take and 24 places for the atom. After three DFT steps its best starts had 0.03 eV and 0.00 eV over the one that was relaxed in r²SCAN+rVV10, as a neutral cell. The defect repeats every 83 Å² (1.2×10¹⁴ cm⁻²), with its nearest image 9.8 Å away. A defect can trade electrons with the electrodes, and a charged one is then a sheet of charge, which can cost more than a dilute one would. No atom enters or leaves the cell. Where atoms took each other's sites, the defect is given where it ended. The emptied site is carried with the cation planes beside it. The bands' shifts are those of the electrostatic potential at the cations. A barrier is the distance from the Fermi level to the film's band edge, extrapolated to its outermost cations along the straight line of the electrostatic potential at its middle's atoms, whose slope is the field. In a polar (001) fluorite that line is fitted with a tail from each face, which falls to 31% a plane, so its field is the one that the middle would have without the faces' distortions. r²SCAN+rVV10's edges are those of a crystal that repeats the film's middle, on a Γ-centred mesh and without spin–orbit coupling. A layer's offset is null where it lacks a fifth or more of the bulk's anions.", "known_errors": "These energies have no measured values to be checked against. Faces of nearly the same energy can have very different barriers, and the search can miss a lower one. Between HfO₂, Hf₀.₅Zr₀.₅O₂ and ZrO₂ on one electrode, beyond the usual shift between those films, 30% of the barriers differed by over 0.25 eV (14% of their mean), and the worst by 2.5 eV, which can reverse the change on switching. So such a difference may come from the face that was found, and not from the film or electrode.", "numerical_checks": "The relaxation took 4 DFT points, and left a largest force of 0.024 eV/Å. A single point with spin ended with no moment over 0.05 µB.", "the_film's_bulk": {"lattice": "stress-free", "atoms_in_its_cell": 12, "that_cell's_r²SCAN+rVV10_edges_A": [5.636, 5.657, 4.96], "angles_deg": [90.0, 90.0, 119.9], "gaps_eV": {"r²SCAN+rVV10": 3.28, "PBEsol": 2.8, "LDA": 2.75, "RPBE": 2.94, "TASK": 3.93, "HSE06": 4.2}, "the_polar_phase's_r²SCAN+rVV10_polarisation_across_the_film_uC_per_cm2": 106.3, "its_PBEsol_optical_permittivity": 5.7}, "the_electrodes": {"crystal": "fcc Rh", "face": "Rh(111)", "r²SCAN+rVV10_bulk_a_b_c_A": [3.795, 3.795, 3.795], "principal_strains_to_fit_the_film_percent": [1.4, 0.9], "atomic_planes": 5, "atoms_in_its_first_plane": {"Rh": 13}}, "energy_to_make_it_eV": {"r²SCAN+rVV10": 2.76, "PBEsol": 2.26, "LDA": 2.17, "RPBE": 2.65, "the_methods_agree_in_sign": "yes", "PBEsol_on_a_finer_k-mesh": 2.22}, "without_the_defect": {"outcome": "It stays polar, with 100% of the bulk's polarisation across its middle.", "r²SCAN+rVV10_barriers_at_the_bottom_and_top_eV": {"for_electrons": [1.77, 1.83], "for_holes": [1.53, 1.47]}, "r²SCAN+rVV10_upward_field_MV_per_cm": 0.4}, "r²SCAN+rVV10_surroundings": {"the_emptied_site": {"height_above_the_bottom_cation_plane_A": 16.82, "its_nearest_atoms_before_A": "Al 1.89; Al 1.89; Sc 2.08; Sc 2.13", "and_after_A": "Sc 2.41; Sc 2.47; Al 2.52; Al 2.54"}, "the_moved_or_added_atom": {"height_above_the_bottom_cation_plane_A": 21.1, "its_nearest_atoms_A": "Rh 1.88; Rh 1.91; Rh 1.92; Rh 1.92; Rh 3.00", "Bader_charge_e": -0.73, "depth_past_the_electrode's_first_plane_of_metal_A": 1.29}, "electrons_that_the_electrode's_own_atoms_gain_at_the_bottom_and_top_by_Bader": [0.06, 0.66], "cation_planes_from_the_bottom": {"height_A": [0.0, 2.47, 4.94, 7.42, 9.9, 12.38, 14.84, 17.52], "cations'_offset_above_their_layer's_anions_A": [0.46, 0.49, 0.49, 0.49, 0.49, 0.49, 0.48, 0.68], "that_offset_in_the_bulk_A": [0.5, 0.5, 0.5, 0.5, 0.5, 0.5, 0.5, 0.5], "states_at_the_Fermi_level_per_eV_and_cation": [0.031, 0.0045, 0.00048, 0.0001, 0.00015, 0.0009, 0.0067, 0.038], "cations'_mean_Bader_charge_e": [2.21, 2.23, 2.23, 2.23, 2.23, 2.22, 2.22, 2.1], "that_offset_without_the_defect_A": [0.47, 0.5, 0.51, 0.51, 0.51, 0.5, 0.5, 0.55], "the_defect's_shift_of_the_bands_against_the_Fermi_level_eV": [-0.02, -0.07, -0.13, -0.2, -0.28, -0.31, -0.27, -0.27]}}, "r²SCAN+rVV10_structure": {"formula": "Al48N72Sc24Rh65", "cell_A": [[0.0, 9.81, 0.0], [-8.455, 4.905, 0.0], [-2.269, -2.475, 31.08]], "only_these_atoms_are_printed": "those within 4.5 Å of the defect", "the_emptied_site_x_y_z_A": [-2.92, 4.86, 16.82], "atoms_x_y_z_A": "N -3.82 3.08 14.29; N -3.82 6.67 14.29; N -1.00 1.75 14.33; N -0.99 7.98 14.33; Sc -2.82 4.87 14.41; N -0.75 4.87 14.42; N -6.38 4.88 14.52; Al -8.41 8.11 14.91; Al -5.59 13.00 14.92; Al -5.58 6.57 14.92; Al -2.79 1.64 14.93; Al -2.77 8.09 14.93; Al -8.40 11.44 14.93; N -5.52 12.89 16.79; N -8.33 7.98 16.79; N -5.50 6.71 16.80; N -2.74 1.76 16.81; N -2.70 7.97 16.81; N -8.32 11.53 16.83; N -0.12 9.77 16.98; Sc -6.43 4.90 17.35; Al -0.95 1.66 17.43; Al -0.91 8.06 17.43; Sc -0.59 4.83 17.63; Al -3.99 2.78 17.77; Al -3.94 6.98 17.77; Rh -0.01 9.76 19.22; Rh -7.77 11.99 19.80; Rh -6.47 6.75 19.83; Rh -0.64 2.60 19.85; Rh -1.93 7.83 19.85; Rh -5.80 4.09 19.86; Rh -2.59 10.53 19.88; Rh -3.83 5.93 19.89; Rh -3.19 3.39 19.91; Rh -1.30 5.23 19.97; N -8.43 14.64 21.10; Rh -7.27 13.44 22.02; Rh -5.36 5.59 22.03; Rh -6.69 10.86 22.03; Rh -4.10 10.11 22.04; Rh -7.97 6.44 22.04; Rh -1.59 9.35 22.05; Rh -6.05 8.23 22.06; Rh -2.14 2.24 22.06; Rh -4.72 2.92 22.06; Rh -3.47 7.47 22.07; Rh -0.17 4.10 22.07; Rh -0.84 6.71 22.08; Rh -6.25 12.36 24.22; Rh -6.92 5.23 24.23; Rh -3.02 8.99 24.26; Rh -0.41 8.23 24.26; Rh -7.55 7.88 24.27; Rh -1.05 1.08 24.27"}, "notes_on_the_results": {"doubts": ["At one face or both, the electrode's atoms moved by a median of up to 0.4 Å against the film, so the energy includes its sliding or rearranging."]}, "run_times": ["r²SCAN+rVV10 relaxation of the film's bulk crystal in VASP (12 atoms): 1,844 s on 32 vCPUs (AMD EPYC).", "r²SCAN+rVV10, PBEsol, LDA, RPBE, TASK band edges of the film's bulk crystal in VASP (12 atoms): 82 s on 32 vCPUs (Intel Xeon).", "HSE06 band edges of the film's bulk crystal in VASP (12 atoms): 927 s on 32 vCPUs (AMD EPYC).", "r²SCAN+rVV10 Berry phases and PBEsol optical permittivity of the film's bulk crystal in VASP (12 atoms): 672 s on 32 vCPUs (AMD EPYC).", "r²SCAN+rVV10 relaxation of an electrode's bulk crystal in VASP (4 atoms): 387 s on 16 vCPUs (AMD EPYC).", "search for an interface's structure with the learned potential PET-MAD, 2 runs (137 atoms): 480 to 796 s each on 32 vCPUs (AMD EPYC, Intel Xeon).", "first relaxation of a capacitor with the learned potential PET-MAD, 4 runs (173 to 209 atoms): 17 to 23 s each on 8 vCPUs (AMD EPYC, Intel Xeon).", "r²SCAN+rVV10 relaxation of a capacitor in VASP, with steps from PET-MAD, 6 runs (173 to 209 atoms): 2,793 to 5,854 s each on 32 vCPUs (AMD EPYC, Intel Xeon).", "search for a defect's site with the learned potential PET-MAD (209 atoms): 267 s on 32 vCPUs (AMD EPYC).", "r²SCAN+rVV10 single point of a capacitor in VASP, with Bader charges by critic2, 2 runs (209 atoms): 1,784 to 2,076 s each on 32 vCPUs (AMD EPYC).", "PBEsol, LDA, RPBE single points of a capacitor in VASP, 2 runs (209 atoms): 1,527 to 1,868 s each on 32 vCPUs (AMD EPYC, Intel Xeon).", "PBEsol single point of a capacitor in VASP, 2 runs (209 atoms): 1,968 to 2,240 s each on 32 vCPUs (AMD EPYC).", "r²SCAN+rVV10 single point of a capacitor with spin in VASP, 2 runs (209 atoms): 4,563 to 4,817 s each on 32 vCPUs (AMD EPYC, Intel Xeon).", "TASK single point of a capacitor in VASP (209 atoms): 2,272 s on 32 vCPUs (AMD EPYC).", "r²SCAN+rVV10 band edges and Berry phase of a crystal that repeats the film's middle in VASP (12 atoms): 85 s on 32 vCPUs (Intel Xeon)."]}